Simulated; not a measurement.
{"material": "P6₃/mmc AuSn(0001) on P-3m1 Ge₂Sb₂Te₅(0001)", "family": "metals on semiconductors and insulators", "design": {"substrate": "Ge2Sb2Te5", "film": "AuSn", "fit": 1}, "method": "One abrupt interface between two stoichiometric slabs in vacuum, at 0 K, with the film strained to the substrate. Indices are on the axes of each space group's standard setting. Each crystal was relaxed beforehand in r²SCAN+rVV10 in VASP. The learned potential PET-MAD ranked its faces and endings, and with D3 chose the arrangement, and but for magnetic metals and some other magnets set the film's thinning and inner displacements and each slab's far face, which DFT holds as they are. r²SCAN+rVV10 in our DFT code (PAW, 480 eV, dipole correction) relaxed up to 6 Å on each side of the interface, and the same atoms of each slab alone, for up to three pairs of endings. The values are those of the pair with the highest work of separation less the cost of its two cuts, which is the potential's less what the bare slabs gain in DFT. Band edges are those of the unstrained bulk crystals in HSE06, plus any spin–orbit shift from r²SCAN in VASP, lined up by the atoms' potentials in each slab's middle, and followed to the interface along any field there.", "check_against_measurements": {"summary": "The barriers were compared with published measurements on 249 pairs, whatever face was measured and with a pair's two barriers related by its measured gap, and were 0.45 eV off for electrons and 0.53 for holes (root mean square), with the largest misses on wide gaps. Their differences between two substrates under one metal beat predicting none, though for electrons only narrowly without the gaps of over 5 eV, but those between two metals on one substrate didn't: they were 0.44 eV off against 0.38, though 70% of those measured at 0.2 eV or more had the right sign. The works were compared with those of 62 pairs, mostly from liquid drops on ceramics or glass and then raised by 28% (the median by which the solid metals' calculated surface energies exceed their liquids' measured surface tensions), and were 0.76 J/m² too high on average, most of all on nitrides, SiC and diamond, and their differences were worse than predicting none (1.04 against 0.54 J/m²). The dipole is unchecked. Where two metals' barriers were calculated to differ by 0.65 eV or more, the measured difference was typically a third of that, so a ranking of metals is the calculation's, and may not hold in real contacts. The 25 electron barriers that were calculated at 0.6 eV or less, with 1.5 eV or more for holes, were 0.5 eV too low on average. About a fifth of the library was added after this comparison: most of its magnets, ordered alloys and semimetals, every crystal of over 24 atoms, and those with Pr, Nd or a noble gas. Eleven electron barriers with those metals, seven of them Cr's, were then 0.77 eV off, or 0.43 without Cr on BN, which was 2.2 eV too low. Three more were stopped unfinished.", "properties": {"electron barrier": {"bar": "missed, with an error in a change of substrate of 0.63 eV, against a bar of 0.40 and 1.31 for predicting no change", "least_change_taken_as_resolved": "0.65 eV"}, "hole barrier": {"bar": "missed, with an error in a change of substrate of 0.80 eV, against a bar of 0.40 and 1.71 for predicting no change", "least_change_taken_as_resolved": "0.8 eV"}}, "failed": {"a barrier's change between two metals on one substrate": "an error of 0.44 eV, against a bar of 0.40 and 0.38 for predicting no change", "work of separation": "an error in a change of 1.04 J/m², against a bar of 0.45 and 0.54 for predicting no change"}}, "known_limit": "Against measurements of liquid metals on crystals with a gap, this method's works of separation did worse than predicting no change. They are those of ideal, clean faces, and can be many times the measured ones, above all on diamond, SiC and nitrides.", "warnings": ["Spin–orbit coupling may close or invert Ge₂Sb₂Te₅'s gap, which these edges don't allow for, so they may be out by a few tenths of an eV.", "Ge₂Sb₂Te₅ is a small ordered cell, which stands for a crystal whose mixed atoms are usually disordered. Its gap and band edges may differ from a random one's by a few tenths of an eV.", "Nothing tests how far the two crystals would react in time, or whether this interface could be grown. Other faces, endings or oxygen contents can give very different values."], "substrate": {"formula": "Ge2Sb2Te5", "space_group": "P-3m1", "lattice_lengths_A": [4.243, 4.243, 17.33], "face": "(0001)", "cells_in_the_ending": 1, "outer_planes_before_relaxing": "Te, Sb at 1.7 Å", "on_the_relaxed_bare_face": "each element's outermost atom lies at a depth of 0.0 Å for Te, 1.7 Å for Sb and 5.4 Å for Ge", "hse06_gap_eV": 0.33, "r2scan_rvv10_gap_without_spin_orbit_coupling_eV": 0.37, "spin_orbit_coupling_included": true, "bare_ionisation_energy_eV": 4.68, "bare_electron_affinity_eV": 4.35}, "film": {"formula": "AuSn", "space_group": "P6_3/mmc", "lattice_lengths_A": [4.334, 4.334, 5.586], "face": "(0001)", "cells_in_the_ending": 1, "outer_planes_before_relaxing": "Au, Sn at 1.4 Å, Au at 2.8 Å", "on_the_relaxed_bare_face": "each element's outermost atom lies at a depth of 0.0 Å for Au and 1.2 Å for Sn", "note": "The lattice lengths are the unstrained crystal's, and the bare levels the strained film's.", "bare_work_function_eV": 4.68}, "fit": "1 cell of AuSn(0001) on 1 of Ge₂Sb₂Te₅(0001), with [1-210] along [11-20], in 15.6 Å² and 28 atoms; the film is strained by −2.1% and −2.1% in the plane and +2.5% along its normal", "values": {"electron_barrier_eV": 0.08, "hole_barrier_eV": 0.25, "work_of_separation_J_per_m2": 1.12, "shortest_distance_across_A": 2.96, "interface_dipole_eV": 0.24}, "standard_errors": {}, "definitions": {"electron_barrier_eV": "The substrate's conduction edge less the Fermi level.", "hole_barrier_eV": "The Fermi level less the substrate's valence edge.", "work_of_separation_J_per_m2": "The energy to part the interface into two relaxed slabs, with the film still strained.", "shortest_distance_across_A": "The shortest distance between an atom of the substrate and one of the film.", "interface_dipole_eV": "How far joining raises the film's levels against the substrate's, from where a common vacuum level puts them."}, "search": ["the learned potential PET-MAD, with D3's dispersion, relaxed 32 placings of 2 pairs of endings, and has a work of separation of 1.19 J/m² for this one", "Ge₂Sb₂Te₅ ends, before relaxing and in one cell of its face, in Te, Sb at 1.7 Å", "AuSn ends, before relaxing and in one cell of its face, in Au, Sn at 1.4 Å, Au at 2.8 Å"], "other_endings": ["in the same DFT with AuSn ending in Sn, Au at 1.4 Å, Sn at 2.8 Å, which ranks 0.42 J/m² behind: electron barrier 0.08 eV, hole barrier 0.26 eV, dipole −0.09 eV and work of separation 0.70 J/m², with a bare work function of 4.34 eV for AuSn and Sn–Te nearest across (its joined cell's furthest atom, of Sn, moved 0.12 Å)"], "bonding": "shortest distance across 2.96 Å (Au–Te, the film's atom first); contacts within 1.17 times their covalent radii and 0.7 Å of both atoms' shortest: Au–Te 19.2 per nm² at 2.96–2.98 Å", "structure": {"cell_A": [[4.243, 0.0, 0.0], [-2.122, 3.675, 0.0], [0.0, 0.0, 60.48]], "symbols": "Te Sb Te Ge Te Ge Te Sb Te Te Sb Te Ge Te Ge Te Sb Te Sn Au Sn Au Sn Au Sn Au Sn Au", "substrate_atoms": 18, "positions_from_the_learned_potential_A": [[2.12, 1.23, 7.19], [0.01, 0.0, 8.9], [0.0, 2.45, 10.91], [2.12, 1.22, 12.57], [0.0, 0.0, 14.29], [0.0, 2.45, 16.01], [2.12, 1.22, 17.67], [0.0, 0.0, 19.7], [0.0, 2.45, 21.4], [2.12, 1.22, 24.51], [0.0, 0.0, 26.21], [0.0, 2.45, 28.24], [2.12, 1.22, 29.9], [0.0, 0.0, 31.62], [0.0, 2.45, 33.34], [2.11, 1.22, 35.06], [2.12, 3.67, 36.95], [-0.0, 2.45, 38.83], [2.12, 3.66, 53.29], [2.12, 1.21, 51.99], [0.0, 2.44, 50.52], [2.12, 1.21, 49.05], [2.12, 3.67, 47.62], [2.12, 1.22, 46.19], [-0.0, 2.44, 44.75], [2.12, 1.22, 43.34], [2.12, 3.67, 41.93], [2.12, 1.22, 40.47]], "relaxed_positions_A": [[2.12, 1.23, 7.19], [0.01, 0.0, 8.9], [0.0, 2.45, 10.91], [2.12, 1.22, 12.57], [0.0, 0.0, 14.29], [0.0, 2.45, 16.01], [2.12, 1.22, 17.67], [0.0, 0.0, 19.7], [0.0, 2.45, 21.4], [2.12, 1.22, 24.51], [0.0, 0.0, 26.21], [0.0, 2.45, 28.24], [2.12, 1.22, 29.9], [0.0, 0.0, 31.62], [0.0, 2.45, 33.34], [2.15, 1.21, 35.0], [2.08, 3.7, 36.99], [0.0, 2.45, 38.84], [2.1, 3.68, 53.34], [2.1, 1.23, 52.04], [-0.02, 2.46, 50.56], [2.1, 1.23, 49.1], [2.1, 3.68, 47.67], [2.1, 1.23, 46.24], [-0.02, 2.45, 44.77], [2.08, 1.24, 43.39], [2.09, 3.69, 41.96], [2.1, 1.23, 40.53]], "largest_force_eV_per_A": 0.014}, "run_times": ["structure search with the learned potential PET-MAD and D3 (28 atoms): 91 s on 16 vCPUs (AMD EPYC).", "r²SCAN+rVV10 potentials and edges of a bulk crystal in our DFT code (9 atoms): 9 s on 16 vCPUs (AMD EPYC).", "HSE06 band edges of a bulk crystal in our DFT code (9 atoms): 17 s on 16 vCPUs (AMD EPYC).", "r²SCAN+rVV10 relaxation of a slab in our DFT code, 5 runs (10 to 28 atoms): 22 to 179 s each on 16 vCPUs (AMD EPYC, Intel Xeon).", "r²SCAN+rVV10 single point of a slab in our DFT code, 5 runs (10 to 28 atoms): 20 to 163 s each on 16 vCPUs (Intel Xeon)."]}